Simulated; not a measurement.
{"title": "Diffusion of Au through Ta₅N₆, as an interstitial", "series": ["Au in conducting nitrides, between the sites", "Guests in Ta₅N₆, between the sites"], "method": "Plane-wave PAW DFT in our DFT code, in a neutral periodic cell of the ideal crystal, of fixed size, at 0 K, with no zero-point energy or spin–orbit coupling. The learned potentials PET-MAD-S 1.6 and PET-OMat-S 1.0 proposed starting structures, and give none of the values. r²SCAN relaxed them with quicker settings: a 2×2×1 k-mesh, a smearing of 0.2 eV, coarser grids, larger cores for a host's late metals, and plane waves that fade out around 390 eV. r²SCAN's energies are single points at those structures, on a 7×7×3 mesh (interpolated from a coarser one) with that cutoff at 510 eV and a search for lower electronic and magnetic states, and are extrapolated from a smearing of 0.1 eV to none. PBEsol, RPBE and optB86b-vdW gave single points on the coarse mesh, with spin only where r²SCAN has moments and with those structures stretched to each one's own lattice, and take r²SCAN's correction for the mesh. Tantalum has 13 valence electrons.", "search": "As the barrier was high, each potential led a search of its own. In the one that is kept, the potential found 65 forms and tried 236 paths between them. Over both, r²SCAN made 71 relaxations, screened the saddles that could matter by single points, and made 52 climbing-image elastic bands, from bent starts. No saddle's vibrations were calculated. The search lets the guest push out a host atom that stays near, but adds no other defect to the ideal crystal. This is diffusion through the perfect lattice, while in a real film grain boundaries are often much faster.", "definitions": "The migration barrier is the highest saddle of the lowest path found on which the guest can travel without end, over the defect's lowest form. The highest saddle over the guest's own element is the solution energy plus the barrier. The guest comes from face-centred cubic Au. A relaxation volume is by how much the defect would swell the crystal at a fixed shape (which the bulk modulus also assumes), and directions are on the conventional cell's three axes.", "known_errors": "Interstitials' barriers in compounds haven't been checked against measurements. In tests, a final mesh 1.6 times as dense moved 9 barriers by 0.01 eV on average (0.4% of their size, and 0.03 eV at most), and 21 vacancies' formation energies by 0.03 eV on average (1.4% of their size, and 0.13 eV at most). Cells of twice the size moved 14 barriers by 0.09 eV on average (3.0% of their size, and 0.39 eV at most), and 12 vacancies' formation energies by 0.07 eV on average (2.3% of their size, and 0.29 eV at most). VASP in our DFT code's place moved 7 barriers by 0.01 eV on average (0.3% of their size, and 0.02 eV at most), and 4 vacancies' formation energies by 0.01 eV on average (0.3% of their size, and 0.02 eV at most). The search can miss a lower path or form. Of 53 routes that a test searched again, twice as hard and with other potentials, 4 ended with a saddle or a resting form over 0.1 eV lower, and 2 with one that much higher, by up to 23% of the barrier. ", "host": {"name": "Ta₅N₆", "structure": "Nb₅N₆ type, with ordered metal vacancies", "space_group": "P6_3/mcm (193)", "r²SCAN lattice constants, Å": [5.186, 5.186, 10.42], "r²SCAN bulk modulus, GPa": 306, "supercell": "176 sites, at least 10.37 Å from their images", "formation energy, eV per atom": {"r²SCAN": -1.3, "PBEsol": -1.31, "RPBE": -0.93, "optB86b-vdW": -1.3}, "r²SCAN mean Bader charges, e": {"Ta": 2.05, "N": -1.71}}, "values": {"migration barrier, eV": {"r²SCAN": 3.65, "PBEsol": 3.77, "RPBE": 3.38, "optB86b-vdW": 3.67}, "solution energy, eV": {"r²SCAN": 5.96, "PBEsol": 6.05, "RPBE": 5.97, "optB86b-vdW": 5.91}, "highest saddle over the guest's own element, eV": {"r²SCAN": 9.61, "PBEsol": 9.82, "RPBE": 9.35, "optB86b-vdW": 9.58}, "directions": "That barrier is for travel within the (0 0 1) plane or any equivalent.", "migration barrier in all three dimensions (an upper bound), eV": {"r²SCAN": 6.34, "PBEsol": 6.42, "RPBE": 5.89, "optB86b-vdW": 6.21}, "agreement": "r²SCAN, PBEsol, RPBE and optB86b-vdW put the migration barrier from 3.38 to 3.77 eV, a spread of 11% of r²SCAN's value."}, "rates": {"about": "Each is log₁₀ of a rate in s⁻¹, as ν exp(−E/kT) with that functional's energy. ν is 3 THz, the frequency in a sine-shaped well of the limiting hop's r²SCAN height, length and mass. That leaves out the entropy and the number of equivalent hops, which can add two or more decades, and an error of 0.1 eV is 0.75 decades at 400 °C.", "one interstitial's passages over the highest saddle": {"100 °C": {"r²SCAN": -36.8, "PBEsol": -38.4, "RPBE": -33.1, "optB86b-vdW": -37.0}, "400 °C": {"r²SCAN": -14.8, "PBEsol": -15.7, "RPBE": -12.8, "optB86b-vdW": -15.0}, "800 °C": {"r²SCAN": -4.7, "PBEsol": -5.2, "RPBE": -3.4, "optB86b-vdW": -4.7}}}, "the lowest form, in r²SCAN": {"form": "The guest lies off the sites, 1.48 Å from the nearest. Empty or shared site: Ta (1.5 Å from the guest). An atom of Ta (3.8 Å from the guest) lies off the sites, 2.09 Å from an atom of N.", "guest's nearest atoms' distances, Å": {"N": [1.93, 1.93]}, "guest's Bader charge, e": 0.27, "guest's Bader volume, Å³": 16.9, "guest's moment, μB": 0.0, "relaxation volume, Å³": 17.8, "atoms around the guest (x y z from it, Å)": "N 0.52 0.95 -1.59; N -0.60 -1.03 1.51; N -0.40 2.27 1.39; Ta -1.55 -2.19 -0.07; Ta 1.31 2.38 0.00; N 2.25 0.79 1.33; N -2.21 -0.86 -1.38; N 0.35 -2.39 -1.31; Ta 0.46 0.68 2.66; Ta -0.41 -0.80 -2.68; N -2.19 2.22 -1.30; N 2.99 -0.77 -1.37; N -3.01 0.72 1.37; N 2.18 -2.37 1.28"}, "the highest saddle, in r²SCAN": {"on a hop in which": "an atom of Ta moves 2.89 Å and the guest moves 1.51 Å", "guest's nearest atoms' distances, Å": {"N": [1.91, 1.93]}, "guest's Bader charge, e": 0.19, "guest's Bader volume, Å³": 16.5, "guest's moment, μB": 0.0, "relaxation volume, Å³": 25.0, "atoms around the guest (x y z from it, Å)": "N -0.91 -0.14 -1.68; N 1.19 0.00 1.52; N -1.79 1.51 1.37; Ta 2.70 -0.28 -0.11; Ta -1.10 -2.51 0.14; N 1.95 1.43 -1.31; Ta -2.75 -0.06 0.02; N -1.82 -1.36 1.61; N 1.91 -1.56 -1.41; Ta -0.80 0.08 2.76; Ta 0.98 -0.05 -2.74; N -0.74 2.89 -1.37; N 0.68 -2.96 1.32; N 0.97 3.03 1.27; Ta -1.59 1.44 -2.76"}, "path": {"about": "Energies here are r²SCAN's with the quicker settings, over form A, which is the lowest with the final ones. These hops can be repeated without end in this periodic cell, if perhaps not in an endless crystal, and each round advances the guest by 4.49 Å along [1 -1 0] on average.", "forms": {"A": {"energy, eV": 0.0, "form": "The guest lies off the sites, 1.48 Å from the nearest. Empty or shared site: Ta (1.5 Å from the guest). An atom of Ta (3.8 Å from the guest) lies off the sites, 2.09 Å from an atom of N."}, "B": {"energy, eV": 0.48, "form": "The guest lies off the sites, 2.1 Å from the nearest."}}, "hops": [{"from": "B", "to": "A", "in which": "an atom of Ta moves 2.89 Å and the guest moves 1.51 Å", "top, eV": 3.61}, {"from": "A", "to": "A", "in which": "the guest moves 2.6 Å", "top, eV": 0.9}, {"from": "A", "to": "B", "in which": "an atom of Ta moves 2.89 Å and the guest moves 1.51 Å", "top, eV": 3.61}]}, "notes_on_the_results": {"doubts": ["In r²SCAN this ideal crystal would gain by forming vacancies at any chemical potentials, so a real one probably differs from it, and nothing is given for an equilibrium."]}, "run_times": ["r²SCAN relaxation of the perfect supercell, in our DFT code (176 atoms): 78 s on 16 vCPUs (AMD EPYC).", "r²SCAN single points at the full cutoff, on the fine mesh with a search for lower electronic states, and on the coarse mesh, in our DFT code (176 atoms): 936 s on 32 vCPUs (Intel Xeon).", "single points in PBEsol, RPBE, optB86b-vdW, in our DFT code (176 atoms): 136 s on 8 vCPUs (AMD EPYC).", "relaxations of a reference crystal or molecule in each functional, in our DFT code, 8 runs (1 to 22 atoms): 5 to 45 s each on 8 vCPUs (AMD EPYC, Intel Xeon).", "a search for forms and paths with the learned potential PET-MAD-S 1.6, which only proposes structures (177 atoms): 5,776 s on 8 vCPUs (AMD EPYC).", "a stretch of the search for the lowest path, which is many r²SCAN relaxations and elastic bands, in our DFT code, 8 runs (177 atoms): 6 to 4,424 s each on 16 vCPUs (AMD EPYC, Intel Xeon).", "a search for forms and paths with the learned potential PET-OMat-S 1.0, which only proposes structures (177 atoms): 5,381 s on 8 vCPUs (Intel Xeon).", "a stretch of the search for the lowest path, which is many r²SCAN relaxations and elastic bands, in our DFT code (177 atoms): 1,092 s on one H100.", "r²SCAN single points at the full cutoff, on the fine mesh with a search for lower electronic states, and on the coarse mesh, in our DFT code, 4 runs (177 atoms): 48 to 54 s each on one H100.", "single points in PBEsol, RPBE, optB86b-vdW, in our DFT code (177 atoms): 51 s on one H100."]}